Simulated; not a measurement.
{"formula": "Sr4Ru6O18F", "space_group": "I23", "property": "Bader charges", "method": {"name": "r²SCAN, with Bader's analysis of the density", "program": "our DFT code", "known_error": "In our tests on over 100 crystals, our DFT code's and VASP's mean charges of an element differed by 0.01 e in the median, and by about 0.3 e at most, in perchlorates, where our DFT code's match a calculation with all the electrons."}, "notes": ["A Bader charge is not an oxidation state: in a salt it's usually smaller, and in an alloy it also counts how the atoms share the space.", "Our own script averages the atoms' charges, and gives any maximum of the density on a bond between two like atoms of a non-metal or metalloid to those atoms.", "Electrons between the atoms, as in an electride, count as an atom's unless the density has a maximum there.", "The remaining notes are on the crystal's structure and ground state.", "Without a U, r²SCAN can turn an insulating oxide or halide with moments into a metal.", "r²SCAN can give a metal moments that are too large, or that the real one lacks, and can choose the wrong order."], "caution": "The crystal's structure or ground state is in some doubt; see the notes after the results.", "values": {"mean_charges_e": {"Sr": 1.7, "Ru": 2.02, "O": -1.01, "F": -0.87}, "mean_basin_volumes_Å3": {"Sr": 17.3, "Ru": 9.5, "O": 12.9, "F": 17.6}}, "structure": {"cell": {"a": 9.125}, "sites": [["Sr", "8c", 0.1646, 0.1646, 0.1646], ["Ru", "12e", 0.1394, 0.5, 0], ["O", "12d", 0.3353, 0, 0], ["O", "24f", 0.0114, 0.2894, 0.6481], ["F", "2a", 0, 0, 0]], "relaxed_in": "r²SCAN", "starting_structure": "a guess, made by putting other elements into another crystal's structure, and relaxing or resizing it with learned potentials"}, "ground_state": {"method": "r²SCAN", "program": "our DFT code", "energy_above_hull_meV_per_atom": 4, "magnetic_order": "antiferromagnetic", "kind_of_order_is_decided_in_this_method": false}, "notes_on_the_results": {"notes": ["The remaining notes are on the crystal's structure and ground state.", "The magnetic order is undecided, since the lowest states are too close to rank with confidence.", "The ground state's Fermi level lies about 0.2 eV above a gap of about 0.4 eV, with 2 electrons between them for every 58 atoms.", "The ground state leaves out spin–orbit coupling, which is strong on Ru, and can change or remove the moments, and with them the order and any gap."]}, "run_times": {"this_property": ["Our DFT code, r²SCAN single point with Bader charges (58 atoms, 128 k-points, spin-polarised): 2.2 min on 16 vCPUs (AMD EPYC)."]}}